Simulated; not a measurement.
{"material": "Fm-3m CaO(100) on P2/c ScTaO₄(11-1)", "family": "junctions of semiconductors and insulators", "design": {"substrate": "ScTaO4", "film": "CaO", "fit": 1}, "method": "One abrupt interface between two stoichiometric slabs in vacuum, at 0 K, with the film strained to the substrate. Indices are on the axes of each space group's standard setting. Each crystal was relaxed beforehand in r²SCAN+rVV10 in VASP. The learned potential PET-MAD ranked its faces and endings, and with D3 chose the arrangement, and but for magnetic metals and some other magnets set the film's thinning and inner displacements and each slab's far face, which DFT holds as they are. r²SCAN+rVV10 in our DFT code (PAW, 480 eV, dipole correction) relaxed up to 6 Å on each side of the interface, and the same atoms of each slab alone, for up to three pairs of endings. The values are those of the pair with the highest work of separation less the cost of its two cuts, which is the potential's less what the bare slabs gain in DFT. Band edges are those of the unstrained bulk crystals in HSE06, plus any spin–orbit shift from r²SCAN in VASP, lined up by the atoms' potentials in each slab's middle, and followed to the interface along any field there.", "check_against_measurements": {"summary": "The valence offsets were compared with published measurements on 103 pairs, whatever face was measured, and the conduction offsets on 40, many of them derived from measured gaps. They were 0.91 and 0.93 eV off (root mean square). Half of the valence offsets were within 0.38 eV, but 19 missed by over 1 eV, and the worst by 3.9 eV. Sorted afterwards, those with a face that is said to be made neutral by a partly filled plane, or with a warning of a field, did no better than predicting no change, and those with a gap of over 6 eV were about 1.2 eV off. The work and the dipole are unchecked. About a fifth of the library was added after this comparison: most of its magnets, ordered alloys and semimetals, every crystal of over 24 atoms, and those with Pr, Nd or a noble gas.", "properties": {"valence offset": {"bar": "missed, with a mean error in a change of 0.92 eV, against a bar of 0.35 and 1.76 for predicting no change", "least_change_taken_as_resolved": "0.95 eV"}, "conduction offset": {"bar": "missed, with a mean error in a change of 0.70 eV, against a bar of 0.35 and 1.42 for predicting no change", "least_change_taken_as_resolved": "0.95 eV"}}}, "known_limit": "Our DFT code often warns that a k-mesh, which is shifted off Γ, lacks the crystal's symmetry. For 107 bulk crystals with that warning, the HSE06 gaps were within 0.1 eV of VASP's. Its effect on the slabs is untested.", "warnings": ["Nothing tests how far the two crystals would react in time, or whether this interface could be grown. Other faces, endings or oxygen contents can give very different values."], "substrate": {"formula": "ScTaO4", "space_group": "P2/c", "lattice_lengths_A": [4.803, 5.675, 5.108], "face": "(11-1)", "cells_in_the_ending": 1, "outer_planes_before_relaxing": "O₂, O at 0.4 Å, ScTaO₂ at 1.1 Å, ScTa at 1.4 Å", "on_the_relaxed_bare_face": "each element's outermost atom lies at a depth of 0.0 Å for O, 0.8 Å for Sc and 1.0 Å for Ta", "hse06_gap_eV": 5.79, "r2scan_rvv10_gap_without_spin_orbit_coupling_eV": 4.66, "spin_orbit_coupling_included": true, "bare_ionisation_energy_eV": 8.51, "bare_electron_affinity_eV": 2.72}, "film": {"formula": "CaO", "space_group": "Fm-3m", "lattice_lengths_A": [4.793, 4.793, 4.793], "face": "(100)", "cells_in_the_ending": 1, "outer_planes_before_relaxing": "CaO, CaO at 2.4 Å", "on_the_relaxed_bare_face": "each element's outermost atom lies at a depth of 0.0 Å for Ca and 0.0 Å for O", "note": "The lattice lengths are the unstrained crystal's, and the bare levels the strained film's.", "hse06_gap_eV": 5.31, "r2scan_rvv10_gap_without_spin_orbit_coupling_eV": 4.16, "spin_orbit_coupling_included": false, "bare_ionisation_energy_eV": 5.23, "bare_electron_affinity_eV": -0.08}, "fit": "4 cells of CaO(100) on 1 of ScTaO₄(11-1), with [01-1] along [101], in 46.3 Å² and 136 atoms; the film is strained by +2.8% and −1.9% in the plane and +0.0% along its normal", "values": {"valence_offset_eV": 0.86, "conduction_offset_eV": 0.38, "work_of_separation_J_per_m2": 1.12, "shortest_distance_across_A": 1.97, "interface_dipole_eV": -2.42, "alignment": "staggered (type II), with the lower conduction edge in ScTaO₄ and the higher valence edge in CaO"}, "standard_errors": {}, "definitions": {"valence_offset_eV": "The film's valence edge less the substrate's.", "conduction_offset_eV": "The film's conduction edge less the substrate's.", "work_of_separation_J_per_m2": "The energy to part the interface into two relaxed slabs, with the film still strained.", "shortest_distance_across_A": "The shortest distance between an atom of the substrate and one of the film.", "interface_dipole_eV": "How far joining raises the film's levels against the substrate's, from where a common vacuum level puts them."}, "search": ["the learned potential PET-MAD, with D3's dispersion, relaxed 32 placings, and has a work of separation of 1.17 J/m² for this one", "ScTaO₄ ends, before relaxing and in one cell of its face, in O₂, O at 0.4 Å, ScTaO₂ at 1.1 Å, ScTa at 1.4 Å", "CaO ends, before relaxing and in one cell of its face, in CaO, CaO at 2.4 Å"], "other_endings": [], "bonding": "shortest distance across 1.97 Å (O–Ta, the film's atom first); contacts within 1.17 times their covalent radii and 0.7 Å of both atoms' shortest: O–Ta 2.2 per nm² at 1.97 Å, Ca–O 6.5 per nm² at 2.21–2.62 Å, Ca–Sc 2.2 per nm² at 3.35 Å", "structure": {"cell_A": [[6.922, 0.0, 0.0], [3.243, 6.691, 0.0], [0.0, 0.0, 50.4]], "symbols": "O O O Sc Ta O O Ta Sc O O O O O O Sc Ta O O Sc Ta O O O O O O Sc Ta O O Ta Sc O O O O O O Sc Ta O O Ta Sc O O O O O O Sc Ta O O Ta Sc O O O O O O Sc Ta O O Sc Ta O O O Ca O Ca O Ca O Ca O Ca O Ca O Ca O Ca O Ca O Ca O Ca O Ca O Ca O Ca O Ca O Ca O Ca O Ca O Ca O Ca O Ca O Ca O Ca O Ca O Ca O Ca O Ca O Ca O Ca O Ca O Ca O Ca O", "substrate_atoms": 72, "positions_from_the_learned_potential_A": [[1.94, 0.58, 7.27], [4.62, 0.7, 7.39], [6.97, 2.72, 7.51], [5.05, 2.59, 8.12], [6.66, 6.24, 8.24], [3.0, 3.19, 8.06], [5.25, 4.78, 8.15], [1.48, 2.02, 8.39], [3.28, 5.26, 8.62], [8.11, 5.18, 9.0], [7.08, 0.53, 9.29], [2.95, 0.7, 9.62], [5.25, 2.5, 10.15], [8.01, 2.63, 10.32], [3.42, 4.62, 10.55], [8.27, 4.53, 11.05], [6.7, 1.19, 11.08], [6.25, 5.05, 11.22], [8.5, 6.68, 11.4], [3.24, 0.51, 11.61], [4.85, 3.84, 11.55], [1.18, 0.4, 12.07], [3.42, 2.44, 12.3], [6.21, 2.55, 12.49], [8.51, 4.38, 13.16], [4.37, 4.51, 13.35], [6.63, 6.53, 13.59], [4.6, 6.43, 14.11], [2.98, 3.08, 14.11], [6.25, 0.24, 14.24], [1.55, 1.88, 14.41], [8.06, 5.73, 14.54], [6.44, 2.38, 14.54], [4.41, 2.28, 15.06], [6.67, 4.31, 15.3], [2.53, 4.43, 15.49], [4.83, 6.26, 16.17], [7.61, 6.38, 16.36], [6.63, 1.71, 16.6], [4.6, 1.61, 17.11], [6.22, 4.96, 17.11], [2.57, 2.12, 17.25], [4.79, 3.76, 17.41], [1.14, 0.92, 17.55], [2.76, 4.26, 17.55], [7.65, 4.16, 18.06], [9.91, 6.18, 18.3], [5.77, 6.3, 18.5], [4.83, 1.44, 19.15], [7.61, 1.55, 19.37], [2.93, 3.65, 19.6], [7.82, 3.5, 20.13], [6.21, 0.13, 20.08], [5.8, 4.04, 20.22], [8.0, 5.67, 20.44], [4.37, 2.84, 20.49], [5.99, 6.13, 20.6], [3.92, 6.03, 21.14], [2.95, 1.4, 21.24], [5.8, 1.53, 21.41], [8.09, 3.45, 22.13], [4.07, 3.41, 22.31], [6.15, 5.52, 22.79], [4.01, 5.36, 23.09], [2.43, 2.04, 23.04], [9.05, 6.06, 23.54], [1.03, 0.86, 23.56], [5.77, 1.47, 23.38], [7.58, 4.64, 23.78], [3.82, 1.26, 24.02], [6.37, 3.19, 24.22], [2.36, 3.56, 24.26], [4.53, 1.71, 43.13], [2.86, 0.04, 43.1], [2.86, 0.04, 40.77], [4.53, 1.72, 40.76], [4.53, 1.72, 38.38], [2.86, 0.04, 38.38], [2.86, 0.04, 35.98], [4.53, 1.72, 35.98], [4.53, 1.72, 33.58], [2.86, 0.04, 33.58], [2.86, 0.04, 31.19], [4.53, 1.72, 31.19], [4.54, 1.68, 28.82], [2.89, 0.01, 28.82], [2.78, 0.18, 26.12], [4.6, 1.67, 26.61], [1.07, 1.71, 43.13], [6.32, 0.04, 43.1], [6.32, 0.04, 40.77], [1.07, 1.72, 40.76], [1.07, 1.72, 38.38], [6.32, 0.04, 38.38], [6.32, 0.04, 35.98], [1.07, 1.72, 35.98], [1.07, 1.72, 33.58], [6.32, 0.04, 33.58], [6.32, 0.04, 31.19], [1.07, 1.72, 31.19], [1.09, 1.7, 28.8], [9.53, 6.69, 28.78], [6.35, 0.07, 26.36], [1.07, 1.72, 26.58], [7.89, 5.06, 43.13], [6.21, 3.39, 43.1], [6.21, 3.39, 40.77], [7.88, 5.06, 40.76], [7.88, 5.06, 38.38], [6.21, 3.39, 38.38], [6.21, 3.39, 35.98], [7.88, 5.06, 35.98], [7.88, 5.06, 33.58], [6.21, 3.39, 33.58], [6.21, 3.39, 31.19], [7.88, 5.06, 31.19], [7.86, 5.07, 28.87], [6.23, 3.43, 28.82], [6.17, 3.34, 26.44], [7.57, 5.14, 25.68], [4.42, 5.06, 43.13], [2.75, 3.39, 43.1], [2.75, 3.39, 40.77], [4.42, 5.06, 40.76], [4.42, 5.06, 38.38], [2.75, 3.39, 38.38], [2.75, 3.39, 35.98], [4.42, 5.06, 35.98], [4.42, 5.06, 33.58], [2.75, 3.39, 33.58], [2.75, 3.39, 31.19], [4.42, 5.06, 31.19], [4.43, 5.09, 28.74], [2.71, 3.43, 28.79], [2.89, 3.26, 26.39], [4.35, 5.12, 26.38]], "relaxed_positions_A": [[1.94, 0.58, 7.27], [4.62, 0.7, 7.39], [6.97, 2.72, 7.51], [5.05, 2.59, 8.12], [6.66, 6.24, 8.24], [3.0, 3.19, 8.06], [5.25, 4.78, 8.15], [1.48, 2.02, 8.39], [3.28, 5.26, 8.62], [8.11, 5.18, 9.0], [7.08, 0.53, 9.29], [2.95, 0.7, 9.62], [5.25, 2.5, 10.15], [8.01, 2.63, 10.32], [3.42, 4.62, 10.55], [8.27, 4.53, 11.05], [6.7, 1.19, 11.08], [6.25, 5.05, 11.22], [8.5, 6.68, 11.4], [3.24, 0.51, 11.61], [4.85, 3.84, 11.55], [1.18, 0.4, 12.07], [3.42, 2.44, 12.3], [6.21, 2.55, 12.49], [8.51, 4.38, 13.16], [4.37, 4.51, 13.35], [6.63, 6.53, 13.59], [4.6, 6.43, 14.11], [2.98, 3.08, 14.11], [6.25, 0.24, 14.24], [1.55, 1.88, 14.41], [8.06, 5.73, 14.54], [6.44, 2.38, 14.54], [4.41, 2.28, 15.06], [6.67, 4.31, 15.3], [2.53, 4.43, 15.49], [4.83, 6.26, 16.17], [7.61, 6.38, 16.36], [6.63, 1.71, 16.6], [4.6, 1.61, 17.11], [6.22, 4.96, 17.11], [2.57, 2.12, 17.25], [4.79, 3.76, 17.41], [1.14, 0.92, 17.55], [2.76, 4.26, 17.55], [7.65, 4.16, 18.06], [9.91, 6.18, 18.3], [5.77, 6.3, 18.5], [4.83, 1.45, 19.14], [7.61, 1.56, 19.36], [2.94, 3.64, 19.59], [7.83, 3.5, 20.13], [6.2, 0.14, 20.08], [5.8, 4.03, 20.22], [8.01, 5.67, 20.43], [4.37, 2.83, 20.5], [5.99, 6.12, 20.61], [3.92, 6.03, 21.12], [2.94, 1.39, 21.24], [5.79, 1.52, 21.42], [8.09, 3.44, 22.14], [4.04, 3.42, 22.32], [6.14, 5.5, 22.78], [4.02, 5.36, 23.08], [2.43, 2.03, 23.05], [9.05, 6.04, 23.53], [1.02, 0.84, 23.54], [5.77, 1.45, 23.4], [7.57, 4.63, 23.78], [3.82, 1.24, 24.01], [6.36, 3.18, 24.23], [2.32, 3.52, 24.29], [4.54, 1.7, 43.14], [2.86, 0.03, 43.11], [2.86, 0.03, 40.78], [4.54, 1.7, 40.77], [4.54, 1.7, 38.4], [2.86, 0.03, 38.4], [2.86, 0.03, 36.0], [4.54, 1.7, 36.0], [4.54, 1.7, 33.6], [2.86, 0.03, 33.6], [2.86, 0.03, 31.2], [4.54, 1.7, 31.2], [4.55, 1.67, 28.84], [2.89, -0.0, 28.81], [2.78, 0.16, 26.16], [4.61, 1.66, 26.62], [1.08, 1.7, 43.14], [6.33, 0.03, 43.11], [6.33, 0.03, 40.78], [1.08, 1.7, 40.77], [1.08, 1.7, 38.4], [6.33, 0.03, 38.4], [6.33, 0.03, 36.0], [1.08, 1.7, 36.0], [1.08, 1.7, 33.6], [6.33, 0.03, 33.6], [6.33, 0.03, 31.2], [1.08, 1.7, 31.2], [1.1, 1.7, 28.82], [9.55, 6.67, 28.79], [6.37, 0.06, 26.39], [1.07, 1.7, 26.59], [7.89, 5.05, 43.14], [6.22, 3.37, 43.11], [6.22, 3.37, 40.78], [7.89, 5.05, 40.77], [7.89, 5.05, 38.4], [6.22, 3.38, 38.4], [6.22, 3.38, 36.0], [7.89, 5.05, 36.0], [7.89, 5.05, 33.6], [6.22, 3.38, 33.6], [6.22, 3.38, 31.2], [7.89, 5.05, 31.2], [7.87, 5.05, 28.9], [6.24, 3.41, 28.83], [6.18, 3.32, 26.45], [7.56, 5.13, 25.68], [4.43, 5.05, 43.14], [2.75, 3.37, 43.11], [2.76, 3.37, 40.78], [4.43, 5.05, 40.77], [4.43, 5.05, 38.4], [2.76, 3.38, 38.4], [2.76, 3.38, 36.0], [4.43, 5.05, 36.0], [4.43, 5.05, 33.6], [2.76, 3.38, 33.6], [2.76, 3.38, 31.2], [4.43, 5.05, 31.2], [4.44, 5.07, 28.77], [2.73, 3.42, 28.8], [2.91, 3.25, 26.41], [4.37, 5.1, 26.4]], "largest_force_eV_per_A": 0.021}, "run_times": ["structure search with the learned potential PET-MAD and D3 (136 atoms): 267 s on 16 vCPUs (AMD EPYC).", "r²SCAN+rVV10 potentials and edges of a bulk crystal in our DFT code, 2 runs (2 to 12 atoms): 4 to 5 s each on 16 vCPUs (AMD EPYC).", "HSE06 band edges of a bulk crystal in our DFT code, 2 runs (2 to 12 atoms): 9 to 11 s each on 16 vCPUs (AMD EPYC).", "r²SCAN+rVV10 relaxation of a slab in our DFT code, 3 runs (64 to 136 atoms): 61 to 602 s each on 16 vCPUs (AMD EPYC).", "r²SCAN+rVV10 single point of a slab in our DFT code, 3 runs (64 to 136 atoms): 24 to 169 s each on 16 vCPUs (AMD EPYC)."]}